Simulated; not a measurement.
{"material": "Fm-3m Rh(111) on P4₂/nmc HfO₂(101)", "family": "metals on semiconductors and insulators", "design": {"substrate": "HfO2 P4_2/nmc", "film": "Rh", "fit": 1}, "method": "One abrupt interface between two stoichiometric slabs in vacuum, at 0 K, with the film strained to the substrate. Indices are on the axes of each space group's standard setting. Each crystal was relaxed beforehand in r²SCAN+rVV10 in VASP. The learned potential PET-MAD ranked its faces and endings, and with D3 chose the arrangement, and but for magnetic metals and some other magnets set the film's thinning and inner displacements and each slab's far face, which DFT holds as they are. r²SCAN+rVV10 in our DFT code (PAW, 480 eV, dipole correction) relaxed up to 6 Å on each side of the interface, and the same atoms of each slab alone, for up to three pairs of endings. The values are those of the pair with the highest work of separation less the cost of its two cuts, which is the potential's less what the bare slabs gain in DFT. Band edges are those of the unstrained bulk crystals in HSE06, plus any spin–orbit shift from r²SCAN in VASP, lined up by the atoms' potentials in each slab's middle, and followed to the interface along any field there.", "check_against_measurements": {"summary": "The barriers were compared with published measurements on 249 pairs, whatever face was measured and with a pair's two barriers related by its measured gap, and were 0.45 eV off for electrons and 0.53 for holes (root mean square), with the largest misses on wide gaps. Their differences between two substrates under one metal beat predicting none, though for electrons only narrowly without the gaps of over 5 eV, but those between two metals on one substrate didn't: they were 0.44 eV off against 0.38, though 70% of those measured at 0.2 eV or more had the right sign. The works were compared with those of 62 pairs, mostly from liquid drops on ceramics or glass and then raised by 28% (the median by which the solid metals' calculated surface energies exceed their liquids' measured surface tensions), and were 0.76 J/m² too high on average, most of all on nitrides, SiC and diamond, and their differences were worse than predicting none (1.04 against 0.54 J/m²). The dipole is unchecked. Where two metals' barriers were calculated to differ by 0.65 eV or more, the measured difference was typically a third of that, so a ranking of metals is the calculation's, and may not hold in real contacts. The 25 electron barriers that were calculated at 0.6 eV or less, with 1.5 eV or more for holes, were 0.5 eV too low on average. About a fifth of the library was added after this comparison: most of its magnets, ordered alloys and semimetals, every crystal of over 24 atoms, and those with Pr, Nd or a noble gas. Eleven electron barriers with those metals, seven of them Cr's, were then 0.77 eV off, or 0.43 without Cr on BN, which was 2.2 eV too low. Three more were stopped unfinished.", "properties": {"electron barrier": {"bar": "missed, with an error in a change of substrate of 0.63 eV, against a bar of 0.40 and 1.31 for predicting no change", "least_change_taken_as_resolved": "0.65 eV"}, "hole barrier": {"bar": "missed, with an error in a change of substrate of 0.80 eV, against a bar of 0.40 and 1.71 for predicting no change", "least_change_taken_as_resolved": "0.8 eV"}}, "failed": {"a barrier's change between two metals on one substrate": "an error of 0.44 eV, against a bar of 0.40 and 0.38 for predicting no change", "work of separation": "an error in a change of 1.04 J/m², against a bar of 0.45 and 0.54 for predicting no change"}}, "known_limit": "Against measurements of liquid metals on crystals with a gap, this method's works of separation did worse than predicting no change. They are those of ideal, clean faces, and can be many times the measured ones, above all on diamond, SiC and nitrides.", "warnings": ["Nothing tests how far the two crystals would react in time, or whether this interface could be grown. Other faces, endings or oxygen contents can give very different values."], "substrate": {"formula": "HfO2", "space_group": "P4_2/nmc", "lattice_lengths_A": [3.564, 3.564, 5.152], "face": "(101)", "cells_in_the_ending": 1, "outer_planes_before_relaxing": "O₂, Hf₂ at 0.9 Å, O₂ at 1.6 Å, O₂ at 3.1 Å", "on_the_relaxed_bare_face": "each element's outermost atom lies at a depth of 0.0 Å for O and 0.8 Å for Hf", "hse06_gap_eV": 6.3, "r2scan_rvv10_gap_without_spin_orbit_coupling_eV": 5.16, "spin_orbit_coupling_included": true, "bare_ionisation_energy_eV": 8.32, "bare_electron_affinity_eV": 2.02}, "film": {"formula": "Rh", "space_group": "Fm-3m", "lattice_lengths_A": [3.795, 3.795, 3.795], "face": "(111)", "cells_in_the_ending": 1, "outer_planes_before_relaxing": "Rh, Rh at 2.2 Å", "note": "The lattice lengths are the unstrained crystal's, and the bare levels the strained film's.", "bare_work_function_eV": 5.19}, "fit": "7 cells of Rh(111) on 2 of HfO₂(101), with [12-3] along [010], in 44.7 Å² and 126 atoms; the film is strained by +1.9% and +0.4% in the plane and −0.4% along its normal", "values": {"electron_barrier_eV": 2.96, "hole_barrier_eV": 3.35, "work_of_separation_J_per_m2": 1.57, "shortest_distance_across_A": 2.07, "interface_dipole_eV": 0.21}, "standard_errors": {}, "definitions": {"electron_barrier_eV": "The substrate's conduction edge less the Fermi level.", "hole_barrier_eV": "The Fermi level less the substrate's valence edge.", "work_of_separation_J_per_m2": "The energy to part the interface into two relaxed slabs, with the film still strained.", "shortest_distance_across_A": "The shortest distance between an atom of the substrate and one of the film.", "interface_dipole_eV": "How far joining raises the film's levels against the substrate's, from where a common vacuum level puts them."}, "search": ["the learned potential PET-MAD, with D3's dispersion, relaxed 32 placings, and has a work of separation of 1.65 J/m² for this one", "HfO₂ ends, before relaxing and in one cell of its face, in O₂, Hf₂ at 0.9 Å, O₂ at 1.6 Å, O₂ at 3.1 Å"], "other_endings": [], "bonding": "shortest distance across 2.07 Å (Rh–O, the film's atom first); contacts within 1.17 times their covalent radii and 0.7 Å of both atoms' shortest: Rh–O 6.7 per nm² at 2.07–2.15 Å, Rh–Hf 9.0 per nm² at 2.65–3.32 Å", "structure": {"cell_A": [[-7.128, 0.0, 0.0], [-3.564, -6.265, 0.0], [0.0, 0.0, 46.08]], "symbols": "O O Hf Hf O O O O Hf Hf O O O O Hf Hf O O O O Hf Hf O O O O Hf Hf O O O O Hf Hf O O O O Hf Hf O O O O Hf Hf O O O O Hf Hf O O O O Hf Hf O O O O Hf Hf O O O O Hf Hf O O O O Hf Hf O O O O Hf Hf O O Rh Rh Rh Rh Rh Rh Rh Rh Rh Rh Rh Rh Rh Rh Rh Rh Rh Rh Rh Rh Rh Rh Rh Rh Rh Rh Rh Rh Rh Rh Rh Rh Rh Rh Rh Rh Rh Rh Rh Rh Rh Rh", "substrate_atoms": 84, "positions_from_the_learned_potential_A": [[-5.36, -0.58, 6.97], [-7.13, -4.03, 7.18], [-7.12, -1.74, 7.9], [-5.35, -4.96, 7.81], [-5.34, -2.62, 8.49], [-7.13, -6.15, 8.73], [-5.35, -4.76, 9.87], [-7.13, -2.0, 10.14], [-7.13, -5.99, 10.78], [-5.35, -2.88, 10.73], [-5.35, -0.59, 11.36], [-7.13, -4.12, 11.63], [-5.35, -2.7, 12.82], [-7.13, -6.24, 13.1], [-7.13, -3.96, 13.69], [-5.35, -0.83, 13.69], [-5.35, -4.82, 14.28], [-7.13, -2.1, 14.57], [-5.35, -0.67, 15.75], [-7.13, -4.22, 16.03], [-7.13, -1.94, 16.62], [-5.35, -5.07, 16.62], [-5.35, -2.79, 17.21], [-7.13, -0.07, 17.5], [-5.35, -4.91, 18.68], [-7.13, -2.19, 18.96], [-7.13, -6.17, 19.55], [-5.35, -3.04, 19.55], [-5.35, -0.76, 20.15], [-7.13, -4.31, 20.43], [-5.34, -2.88, 21.6], [-7.18, -0.15, 21.92], [-7.14, -4.16, 22.47], [-5.35, -0.98, 22.53], [-5.36, -4.93, 23.25], [-7.02, -2.28, 23.39], [-5.31, -0.77, 24.67], [-7.28, -4.38, 24.89], [-7.14, -2.14, 25.4], [-5.36, -5.24, 25.37], [-5.35, -3.07, 25.92], [-0.17, -0.27, 26.32], [-1.8, -0.58, 6.97], [-3.56, -4.03, 7.18], [-3.55, -1.74, 7.9], [-8.92, -4.96, 7.81], [-1.78, -2.62, 8.49], [-3.57, -6.15, 8.73], [-8.91, -4.76, 9.87], [-3.56, -2.0, 10.14], [-3.56, -5.99, 10.78], [-1.78, -2.88, 10.73], [-1.78, -0.59, 11.36], [-3.56, -4.12, 11.63], [-1.78, -2.7, 12.82], [-3.56, -6.24, 13.1], [-3.56, -3.96, 13.69], [-1.78, -0.83, 13.69], [-8.91, -4.82, 14.28], [-3.56, -2.1, 14.57], [-1.78, -0.67, 15.75], [-3.56, -4.22, 16.03], [-3.56, -1.94, 16.62], [-8.91, -5.07, 16.62], [-1.78, -2.79, 17.21], [-3.56, -0.07, 17.5], [-8.91, -4.91, 18.68], [-3.56, -2.19, 18.96], [-3.56, -6.17, 19.55], [-1.78, -3.04, 19.55], [-1.78, -0.76, 20.15], [-3.56, -4.31, 20.43], [-1.78, -2.88, 21.65], [-3.52, -0.16, 21.92], [-3.56, -4.17, 22.48], [-1.79, -1.03, 22.45], [-8.91, -5.07, 22.88], [-3.66, -2.29, 23.38], [-1.78, -0.92, 24.48], [-3.44, -4.42, 24.88], [-3.58, -2.1, 25.39], [-8.93, -5.26, 25.75], [-1.82, -2.89, 26.21], [-3.33, -0.21, 26.31], [-5.87, -0.58, 39.11], [-6.37, -2.06, 36.99], [-7.38, -0.87, 34.83], [-5.85, -0.57, 32.64], [-6.37, -2.04, 30.49], [-7.34, -0.82, 28.31], [-5.36, -3.26, 39.11], [-5.86, -4.75, 36.99], [-6.87, -3.55, 34.83], [-5.34, -3.25, 32.67], [-5.84, -4.77, 30.48], [-6.85, -3.56, 28.38], [-3.32, -1.47, 39.11], [-3.83, -2.96, 36.99], [-4.84, -1.76, 34.83], [-3.3, -1.47, 32.65], [-3.78, -2.94, 30.48], [-4.83, -1.75, 28.4], [-2.81, -4.16, 39.11], [-3.32, -5.64, 36.99], [-4.33, -4.45, 34.83], [-2.79, -4.14, 32.64], [-3.31, -5.62, 30.52], [-4.29, -4.44, 28.38], [-7.9, -2.37, 39.11], [-8.41, -3.85, 36.99], [-2.29, -2.66, 34.83], [-7.88, -2.35, 32.64], [-8.36, -3.83, 30.51], [-2.26, -2.69, 28.28], [-7.4, -5.05, 39.11], [-4.34, -0.27, 36.99], [-8.91, -5.34, 34.83], [-7.37, -5.05, 32.64], [-4.32, -0.3, 30.51], [-8.89, -5.32, 28.41], [-4.85, -5.95, 39.11], [-1.79, -1.17, 36.99], [-6.36, -6.24, 34.83], [-4.84, -5.94, 32.64], [-1.77, -1.16, 30.44], [-6.39, -6.22, 28.3]], "relaxed_positions_A": [[-5.36, -0.58, 6.97], [-7.13, -4.03, 7.18], [-7.12, -1.74, 7.9], [-5.35, -4.96, 7.81], [-5.34, -2.62, 8.49], [-7.13, -6.15, 8.73], [-5.35, -4.76, 9.87], [-7.13, -2.0, 10.14], [-7.13, -5.99, 10.78], [-5.35, -2.88, 10.73], [-5.35, -0.59, 11.36], [-7.13, -4.12, 11.63], [-5.35, -2.7, 12.82], [-7.13, -6.24, 13.1], [-7.13, -3.96, 13.69], [-5.35, -0.83, 13.69], [-5.35, -4.82, 14.28], [-7.13, -2.1, 14.57], [-5.35, -0.67, 15.75], [-7.13, -4.22, 16.03], [-7.13, -1.94, 16.62], [-5.35, -5.07, 16.62], [-5.35, -2.79, 17.21], [-7.13, -0.07, 17.5], [-5.35, -4.91, 18.68], [-7.13, -2.19, 18.96], [-7.13, -6.17, 19.55], [-5.35, -3.04, 19.55], [-5.35, -0.76, 20.15], [-7.13, -4.31, 20.43], [-5.34, -2.88, 21.6], [-7.17, -0.16, 21.91], [-7.14, -4.15, 22.49], [-5.35, -0.98, 22.54], [-5.36, -4.95, 23.22], [-7.03, -2.28, 23.38], [-5.31, -0.77, 24.66], [-7.28, -4.4, 24.85], [-7.15, -2.14, 25.4], [-5.36, -5.24, 25.36], [-5.35, -3.07, 25.88], [-0.16, -0.28, 26.31], [-1.8, -0.58, 6.97], [-3.56, -4.03, 7.18], [-3.55, -1.74, 7.9], [-8.92, -4.96, 7.81], [-1.78, -2.62, 8.49], [-3.57, -6.15, 8.73], [-8.91, -4.76, 9.87], [-3.56, -2.0, 10.14], [-3.56, -5.99, 10.78], [-1.78, -2.88, 10.73], [-1.78, -0.59, 11.36], [-3.56, -4.12, 11.63], [-1.78, -2.7, 12.82], [-3.56, -6.24, 13.1], [-3.56, -3.96, 13.69], [-1.78, -0.83, 13.69], [-8.91, -4.82, 14.28], [-3.56, -2.1, 14.57], [-1.78, -0.67, 15.75], [-3.56, -4.22, 16.03], [-3.56, -1.94, 16.62], [-8.91, -5.07, 16.62], [-1.78, -2.79, 17.21], [-3.56, -0.07, 17.5], [-8.91, -4.91, 18.68], [-3.56, -2.19, 18.96], [-3.56, -6.17, 19.55], [-1.78, -3.04, 19.55], [-1.78, -0.76, 20.15], [-3.56, -4.31, 20.43], [-1.78, -2.88, 21.64], [-3.52, -0.17, 21.9], [-3.56, -4.16, 22.49], [-1.78, -1.03, 22.46], [-8.91, -5.07, 22.85], [-3.65, -2.29, 23.38], [-1.78, -0.92, 24.48], [-3.44, -4.44, 24.84], [-3.58, -2.09, 25.39], [-8.93, -5.26, 25.76], [-1.83, -2.92, 26.18], [-3.33, -0.2, 26.31], [-5.87, -0.57, 39.12], [-6.37, -2.05, 37.0], [-7.38, -0.86, 34.85], [-5.86, -0.56, 32.66], [-6.37, -2.03, 30.5], [-7.34, -0.81, 28.31], [-5.36, -3.25, 39.12], [-5.86, -4.74, 37.0], [-6.87, -3.55, 34.85], [-5.34, -3.25, 32.68], [-5.85, -4.76, 30.49], [-6.84, -3.54, 28.39], [-3.32, -1.46, 39.12], [-3.83, -2.95, 37.0], [-4.84, -1.76, 34.85], [-3.3, -1.47, 32.66], [-3.79, -2.94, 30.49], [-4.83, -1.75, 28.4], [-2.81, -4.15, 39.12], [-3.32, -5.63, 37.0], [-4.33, -4.44, 34.85], [-2.79, -4.13, 32.66], [-3.31, -5.62, 30.53], [-4.3, -4.43, 28.39], [-7.91, -2.36, 39.12], [-8.41, -3.84, 37.0], [-2.29, -2.65, 34.85], [-7.88, -2.35, 32.66], [-8.37, -3.82, 30.52], [-2.26, -2.68, 28.27], [-7.4, -5.04, 39.12], [-4.34, -0.26, 37.0], [-8.91, -5.34, 34.85], [-7.37, -5.05, 32.66], [-4.31, -0.28, 30.52], [-8.89, -5.31, 28.41], [-4.85, -5.94, 39.12], [-1.79, -1.16, 37.0], [-6.36, -6.23, 34.85], [-4.84, -5.93, 32.66], [-1.77, -1.16, 30.44], [-6.39, -6.21, 28.3]], "largest_force_eV_per_A": 0.053}, "run_times": ["structure search with the learned potential PET-MAD and D3 (126 atoms): 299 s on 16 vCPUs (AMD EPYC).", "r²SCAN+rVV10 potentials and edges of a bulk crystal in our DFT code (6 atoms): 4 s on 16 vCPUs (AMD EPYC).", "HSE06 band edges of a bulk crystal in our DFT code (6 atoms): 7 s on 16 vCPUs (AMD EPYC).", "r²SCAN+rVV10 relaxation of a slab in our DFT code, 3 runs (42 to 126 atoms): 28 to 788 s each on 16 vCPUs (AMD EPYC).", "r²SCAN+rVV10 single point of a slab in our DFT code (126 atoms): 216 s on 60 vCPUs (AMD EPYC).", "r²SCAN+rVV10 single point of a slab in our DFT code, 2 runs (42 to 84 atoms): 47 to 103 s each on 16 vCPUs (AMD EPYC)."]}